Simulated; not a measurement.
{"material": "Fd-3m Si(100) on P6₃/mmc WS₂(0001)", "family": "junctions of semiconductors and insulators", "design": {"substrate": "WS2", "film": "Si", "fit": 1}, "method": "One abrupt interface between two stoichiometric slabs in vacuum, at 0 K, with the film strained to the substrate. Indices are on the axes of each space group's standard setting. Each crystal was relaxed beforehand in r²SCAN+rVV10 in VASP. The learned potential PET-MAD ranked its faces and endings, and with D3 chose the arrangement, and but for magnetic metals and some other magnets set the film's thinning and inner displacements and each slab's far face, which DFT holds as they are. r²SCAN+rVV10 in our DFT code (PAW, 480 eV, dipole correction) relaxed up to 6 Å on each side of the interface, and the same atoms of each slab alone, for up to three pairs of endings. The values are those of the pair with the highest work of separation less the cost of its two cuts, which is the potential's less what the bare slabs gain in DFT. Band edges are those of the unstrained bulk crystals in HSE06, plus any spin–orbit shift from r²SCAN in VASP, lined up by the atoms' potentials in each slab's middle, and followed to the interface along any field there.", "check_against_measurements": {"summary": "The valence offsets were compared with published measurements on 103 pairs, whatever face was measured, and the conduction offsets on 40, many of them derived from measured gaps. They were 0.91 and 0.93 eV off (root mean square). Half of the valence offsets were within 0.38 eV, but 19 missed by over 1 eV, and the worst by 3.9 eV. Sorted afterwards, those with a face that is said to be made neutral by a partly filled plane, or with a warning of a field, did no better than predicting no change, and those with a gap of over 6 eV were about 1.2 eV off. The work and the dipole are unchecked. About a fifth of the library was added after this comparison: most of its magnets, ordered alloys and semimetals, every crystal of over 24 atoms, and those with Pr, Nd or a noble gas.", "properties": {"valence offset": {"bar": "missed, with a mean error in a change of 0.92 eV, against a bar of 0.35 and 1.76 for predicting no change", "least_change_taken_as_resolved": "0.95 eV"}, "conduction offset": {"bar": "missed, with a mean error in a change of 0.70 eV, against a bar of 0.35 and 1.42 for predicting no change", "least_change_taken_as_resolved": "0.95 eV"}}}, "known_limit": "Our DFT code often warns that a k-mesh, which is shifted off Γ, lacks the crystal's symmetry. For 107 bulk crystals with that warning, the HSE06 gaps were within 0.1 eV of VASP's. Its effect on the slabs is untested.", "warnings": ["Nothing tests how far the two crystals would react in time, or whether this interface could be grown. Other faces, endings or oxygen contents can give very different values."], "substrate": {"formula": "WS2", "space_group": "P6_3/mmc", "lattice_lengths_A": [3.167, 3.167, 12.419], "face": "(0001)", "cells_in_the_ending": 1, "outer_planes_before_relaxing": "S, W at 1.6 Å", "on_the_relaxed_bare_face": "each element's outermost atom lies at a depth of 0.0 Å for S and 1.6 Å for W", "hse06_gap_eV": 1.5, "r2scan_rvv10_gap_without_spin_orbit_coupling_eV": 1.11, "spin_orbit_coupling_included": true, "bare_ionisation_energy_eV": 5.46, "bare_electron_affinity_eV": 3.95}, "film": {"formula": "Si", "space_group": "Fd-3m", "lattice_lengths_A": [5.431, 5.431, 5.431], "face": "(100)", "cells_in_the_ending": 1, "outer_planes_before_relaxing": "Si, Si at 1.4 Å, Si at 2.7 Å", "note": "The lattice lengths are the unstrained crystal's, and the bare levels the strained film's.", "hse06_gap_eV": 1.12, "r2scan_rvv10_gap_without_spin_orbit_coupling_eV": 0.72, "spin_orbit_coupling_included": false, "bare_ionisation_energy_eV": 5.26, "bare_electron_affinity_eV": 4.14}, "fit": "3 cells of Si(100) on 5 of WS₂(0001), with [001] along [1-100], in 43.4 Å² and 117 atoms; the film is strained by +1.0% and −2.8% in the plane and +0.9% along its normal", "values": {"valence_offset_eV": 0.37, "conduction_offset_eV": -0.02, "work_of_separation_J_per_m2": 0.45, "shortest_distance_across_A": 2.48, "interface_dipole_eV": 0.18, "alignment": "between types I and II, as the two conduction edges are nearly level"}, "standard_errors": {}, "definitions": {"valence_offset_eV": "The film's valence edge less the substrate's.", "conduction_offset_eV": "The film's conduction edge less the substrate's.", "work_of_separation_J_per_m2": "The energy to part the interface into two relaxed slabs, with the film still strained.", "shortest_distance_across_A": "The shortest distance between an atom of the substrate and one of the film.", "interface_dipole_eV": "How far joining raises the film's levels against the substrate's, from where a common vacuum level puts them."}, "search": ["the learned potential PET-MAD, with D3's dispersion, relaxed 32 placings, and has a work of separation of 0.84 J/m² for this one", "WS₂ ends, before relaxing and in one cell of its face, in S, W at 1.6 Å", "Si ends, before relaxing and in one cell of its face, in Si, Si at 1.4 Å, Si at 2.7 Å", "the far face of Si, away from the interface, is capped with hydrogen, which the count of atoms includes"], "other_endings": [], "bonding": "shortest distance across 2.48 Å (Si–S, the film's atom first); contacts within 1.17 times their covalent radii and 0.7 Å of both atoms' shortest: Si–S 2.3 per nm² at 2.48 Å", "structure": {"cell_A": [[0.0, 5.486, 0.0], [-7.919, -2.743, 0.0], [0.0, 0.0, 60.48]], "symbols": "S W S S W S S W S S W S S W S S W S S W S S W S S W S S W S S W S S W S S W S S W S S W S S W S S W S S W S S W S S W S Si Si Si Si Si Si Si Si Si Si Si Si Si Si Si Si Si H H Si Si Si Si Si Si Si Si Si Si Si Si Si Si Si Si Si H H Si Si Si Si Si Si Si Si Si Si Si Si Si Si Si Si Si H H", "substrate_atoms": 60, "positions_from_the_learned_potential_A": [[-4.75, 0.91, 6.79], [-6.34, 1.83, 8.35], [-4.75, 0.91, 9.91], [-6.33, 1.83, 12.96], [-4.75, 0.91, 14.52], [-6.33, 1.83, 16.09], [-4.75, 0.91, 19.17], [-6.33, 1.83, 20.73], [-4.75, 0.91, 22.3], [-6.35, 1.82, 25.33], [-4.74, 0.92, 26.89], [-6.27, 1.86, 28.46], [-1.58, 0.91, 6.79], [-3.17, 1.83, 8.35], [-1.58, 0.91, 9.91], [-3.17, 1.83, 12.96], [-1.58, 0.91, 14.52], [-3.17, 1.83, 16.09], [-1.58, 0.91, 19.17], [-3.17, 1.83, 20.73], [-1.58, 0.91, 22.3], [-3.15, 1.82, 25.33], [-1.59, 0.92, 26.93], [-3.18, 1.84, 28.46], [-3.17, 3.66, 6.79], [-4.75, -0.92, 8.35], [-3.17, 3.66, 9.91], [-4.75, -0.91, 12.96], [-3.17, 3.66, 14.52], [-4.75, -0.91, 16.09], [-3.17, 3.66, 19.17], [-4.75, -0.91, 20.73], [-3.17, 3.66, 22.3], [-4.75, -0.92, 25.31], [-3.17, 3.66, 26.89], [-4.76, -0.91, 28.43], [-6.33, -1.83, 6.79], [-0.0, 1.83, 8.35], [-6.33, -1.83, 9.91], [-0.0, 1.83, 12.96], [-6.33, -1.83, 14.52], [-0.0, 1.83, 16.09], [-6.33, -1.83, 19.17], [-0.0, 1.83, 20.73], [-6.33, -1.83, 22.3], [-0.01, 1.85, 25.35], [-6.33, -1.83, 26.89], [-7.89, -0.92, 28.49], [-7.92, 0.91, 6.79], [-1.58, 4.57, 8.35], [-7.92, 0.91, 9.91], [-1.58, 4.57, 12.96], [-0.0, 3.66, 14.52], [-1.58, 4.57, 16.09], [-0.0, 3.66, 19.17], [-1.58, 4.57, 20.73], [-0.0, 3.66, 22.3], [-1.56, 4.58, 25.35], [-7.91, 0.92, 26.93], [-1.64, 4.57, 28.51], [-2.28, -0.55, 52.32], [-1.19, 3.33, 51.02], [-2.5, 1.96, 49.65], [-3.81, 3.35, 48.28], [-2.49, -0.77, 46.92], [-1.17, 3.34, 45.55], [-2.49, 1.97, 44.18], [-3.81, 3.34, 42.81], [-2.49, -0.77, 41.44], [-1.17, 3.34, 40.07], [-2.49, 1.97, 38.7], [-3.81, 3.34, 37.33], [-2.49, -0.77, 35.96], [-1.2, 3.32, 34.62], [-2.49, 1.99, 33.2], [-3.73, 3.38, 31.76], [-2.75, -0.38, 30.54], [-1.21, 0.45, 52.54], [-2.69, -0.93, 53.69], [-7.56, -0.55, 52.32], [-6.47, -2.15, 51.02], [-7.78, 1.96, 49.65], [-1.17, 0.6, 48.28], [-7.77, -0.77, 46.92], [-6.45, -2.14, 45.55], [-7.77, 1.97, 44.18], [-1.17, 0.6, 42.81], [-7.77, -0.77, 41.44], [-6.45, -2.14, 40.07], [-7.77, 1.97, 38.7], [-1.17, 0.6, 37.33], [-7.77, -0.77, 35.96], [-6.43, -2.13, 34.57], [-7.79, 1.92, 33.29], [-1.15, 0.56, 31.92], [-7.3, -1.24, 30.72], [-6.49, 0.45, 52.54], [-0.05, 1.82, 53.69], [-4.92, 2.19, 52.32], [-3.83, 0.59, 51.02], [-5.14, -0.78, 49.65], [-6.45, 0.6, 48.28], [-5.13, 1.97, 46.92], [-3.81, 0.6, 45.55], [-5.13, -0.77, 44.18], [-6.45, 0.6, 42.81], [-5.13, 1.97, 41.44], [-3.81, 0.6, 40.07], [-5.13, -0.77, 38.7], [-6.45, 0.6, 37.33], [-5.13, 1.97, 35.96], [-3.79, 0.62, 34.6], [-5.07, -0.75, 33.19], [-6.44, 0.65, 31.85], [-5.63, 2.51, 30.65], [-3.85, 3.2, 52.54], [-5.33, 1.82, 53.69]], "relaxed_positions_A": [[-4.75, 0.91, 6.79], [-6.34, 1.83, 8.35], [-4.75, 0.91, 9.91], [-6.33, 1.83, 12.96], [-4.75, 0.91, 14.52], [-6.33, 1.83, 16.09], [-4.75, 0.91, 19.17], [-6.33, 1.83, 20.73], [-4.75, 0.91, 22.3], [-6.39, 1.79, 25.34], [-4.81, 0.89, 26.91], [-6.36, 1.81, 28.48], [-1.58, 0.91, 6.79], [-3.17, 1.83, 8.35], [-1.58, 0.91, 9.91], [-3.17, 1.83, 12.96], [-1.58, 0.91, 14.52], [-3.17, 1.83, 16.09], [-1.58, 0.91, 19.17], [-3.17, 1.83, 20.73], [-1.58, 0.91, 22.3], [-3.21, 1.79, 25.36], [-1.64, 0.88, 26.94], [-3.24, 1.8, 28.49], [-3.17, 3.66, 6.79], [-4.75, -0.92, 8.35], [-3.17, 3.66, 9.91], [-4.75, -0.91, 12.96], [-3.17, 3.66, 14.52], [-4.75, -0.91, 16.09], [-3.17, 3.66, 19.17], [-4.75, -0.91, 20.73], [-3.17, 3.66, 22.3], [-4.81, -0.95, 25.34], [-3.23, 3.62, 26.92], [-4.81, -0.96, 28.48], [-6.33, -1.83, 6.79], [-0.0, 1.83, 8.35], [-6.33, -1.83, 9.91], [0.0, 1.83, 12.96], [-6.33, -1.83, 14.52], [0.0, 1.83, 16.09], [-6.33, -1.83, 19.17], [0.0, 1.83, 20.73], [-6.33, -1.83, 22.3], [-0.06, 1.79, 25.36], [-6.39, -1.87, 26.91], [-7.94, -0.93, 28.51], [-7.92, 0.91, 6.79], [-1.58, 4.57, 8.35], [-7.92, 0.91, 9.91], [-1.58, 4.57, 12.96], [0.0, 3.66, 14.52], [-1.58, 4.57, 16.09], [0.0, 3.66, 19.17], [-1.58, 4.57, 20.73], [0.0, 3.66, 22.3], [-1.64, 4.55, 25.37], [-7.97, 0.88, 26.9], [-1.68, 4.55, 28.53], [-2.17, -0.49, 52.47], [-1.08, 3.4, 51.17], [-2.39, 2.03, 49.8], [-3.7, 3.41, 48.44], [-2.38, -0.7, 47.07], [-1.06, 3.41, 45.7], [-2.38, 2.04, 44.33], [-3.7, 3.41, 42.96], [-2.38, -0.7, 41.59], [-1.06, 3.41, 40.22], [-2.38, 2.04, 38.85], [-3.7, 3.41, 37.48], [-2.38, -0.7, 36.11], [-1.09, 3.38, 34.77], [-2.38, 2.04, 33.34], [-3.64, 3.47, 31.95], [-2.75, -0.29, 30.66], [-1.1, 0.52, 52.69], [-2.58, -0.86, 53.85], [-7.45, -0.49, 52.47], [-6.36, -2.08, 51.17], [-7.67, 2.03, 49.8], [-1.06, 0.67, 48.44], [-7.66, -0.7, 47.07], [-6.34, -2.07, 45.7], [-7.66, 2.04, 44.33], [-1.06, 0.67, 42.96], [-7.66, -0.7, 41.59], [-6.34, -2.07, 40.22], [-7.66, 2.04, 38.85], [-1.06, 0.67, 37.48], [-7.66, -0.7, 36.11], [-6.33, -2.07, 34.71], [-7.69, 1.97, 33.42], [-1.07, 0.59, 32.03], [-7.15, -1.22, 30.95], [-6.38, 0.52, 52.69], [0.06, 1.89, 53.85], [-4.81, 2.26, 52.47], [-3.72, 0.66, 51.17], [-5.03, -0.72, 49.8], [-6.34, 0.67, 48.44], [-5.02, 2.04, 47.07], [-3.7, 0.67, 45.7], [-5.02, -0.7, 44.33], [-6.34, 0.67, 42.96], [-5.02, 2.04, 41.59], [-3.7, 0.67, 40.22], [-5.02, -0.7, 38.85], [-6.34, 0.67, 37.48], [-5.02, 2.04, 36.11], [-3.68, 0.69, 34.76], [-4.96, -0.66, 33.36], [-6.31, 0.72, 31.99], [-5.49, 2.58, 30.83], [-3.74, 3.26, 52.69], [-5.22, 1.89, 53.85]], "largest_force_eV_per_A": 0.066}, "run_times": ["structure search with the learned potential PET-MAD and D3 (117 atoms): 171 s on 16 vCPUs (Intel Xeon).", "r²SCAN+rVV10 potentials and edges of a bulk crystal in our DFT code, 2 runs (2 to 6 atoms): 5 to 7 s each on 16 vCPUs (AMD EPYC, Intel Xeon).", "HSE06 band edges of a bulk crystal in our DFT code, 2 runs (2 to 6 atoms): 6 to 10 s each on 16 vCPUs (AMD EPYC, Intel Xeon).", "r²SCAN+rVV10 relaxation of a slab in our DFT code, 3 runs (57 to 117 atoms): 37 to 184 s each on 16 vCPUs (AMD EPYC, Intel Xeon).", "r²SCAN+rVV10 single point of a slab in our DFT code, 3 runs (57 to 117 atoms): 24 to 114 s each on 16 vCPUs (AMD EPYC)."]}